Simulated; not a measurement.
{"material": "Fm-3m Al(110) on R3m InSe(0001)", "family": "metals on semiconductors and insulators", "design": {"substrate": "InSe R3m", "film": "Al", "fit": 1}, "method": "One abrupt interface between two stoichiometric slabs in vacuum, at 0 K, with the film strained to the substrate. Indices are on the axes of each space group's standard setting. Each crystal was relaxed beforehand in r²SCAN+rVV10 in VASP. The learned potential PET-MAD ranked its faces and endings, and with D3 chose the arrangement, and but for magnetic metals and some other magnets set the film's thinning and inner displacements and each slab's far face, which DFT holds as they are. r²SCAN+rVV10 in our DFT code (PAW, 480 eV, dipole correction) relaxed up to 6 Å on each side of the interface, and the same atoms of each slab alone, for up to three pairs of endings. The values are those of the pair with the highest work of separation less the cost of its two cuts, which is the potential's less what the bare slabs gain in DFT. Band edges are those of the unstrained bulk crystals in HSE06, plus any spin–orbit shift from r²SCAN in VASP, lined up by the atoms' potentials in each slab's middle, and followed to the interface along any field there.", "check_against_measurements": {"summary": "The barriers were compared with published measurements on 249 pairs, whatever face was measured and with a pair's two barriers related by its measured gap, and were 0.45 eV off for electrons and 0.53 for holes (root mean square), with the largest misses on wide gaps. Their differences between two substrates under one metal beat predicting none, though for electrons only narrowly without the gaps of over 5 eV, but those between two metals on one substrate didn't: they were 0.44 eV off against 0.38, though 70% of those measured at 0.2 eV or more had the right sign. The works were compared with those of 62 pairs, mostly from liquid drops on ceramics or glass and then raised by 28% (the median by which the solid metals' calculated surface energies exceed their liquids' measured surface tensions), and were 0.76 J/m² too high on average, most of all on nitrides, SiC and diamond, and their differences were worse than predicting none (1.04 against 0.54 J/m²). The dipole is unchecked. Where two metals' barriers were calculated to differ by 0.65 eV or more, the measured difference was typically a third of that, so a ranking of metals is the calculation's, and may not hold in real contacts. The 25 electron barriers that were calculated at 0.6 eV or less, with 1.5 eV or more for holes, were 0.5 eV too low on average. About a fifth of the library was added after this comparison: most of its magnets, ordered alloys and semimetals, every crystal of over 24 atoms, and those with Pr, Nd or a noble gas. Eleven electron barriers with those metals, seven of them Cr's, were then 0.77 eV off, or 0.43 without Cr on BN, which was 2.2 eV too low. Three more were stopped unfinished.", "properties": {"electron barrier": {"bar": "missed, with an error in a change of substrate of 0.63 eV, against a bar of 0.40 and 1.31 for predicting no change", "least_change_taken_as_resolved": "0.65 eV"}, "hole barrier": {"bar": "missed, with an error in a change of substrate of 0.80 eV, against a bar of 0.40 and 1.71 for predicting no change", "least_change_taken_as_resolved": "0.8 eV"}}, "failed": {"a barrier's change between two metals on one substrate": "an error of 0.44 eV, against a bar of 0.40 and 0.38 for predicting no change", "work of separation": "an error in a change of 1.04 J/m², against a bar of 0.45 and 0.54 for predicting no change"}}, "known_limit": "Against measurements of liquid metals on crystals with a gap, this method's works of separation did worse than predicting no change. They are those of ideal, clean faces, and can be many times the measured ones, above all on diamond, SiC and nitrides. Our DFT code often warns that a k-mesh, which is shifted off Γ, lacks the crystal's symmetry. For 107 bulk crystals with that warning, the HSE06 gaps were within 0.1 eV of VASP's. Its effect on the slabs is untested.", "warnings": ["Nothing tests how far the two crystals would react in time, or whether this interface could be grown. Other faces, endings or oxygen contents can give very different values."], "caution": "Some of these results are doubtful; see the notes after them.", "substrate": {"formula": "InSe", "space_group": "R3m", "lattice_lengths_A": [4.022, 4.022, 25.297], "face": "(0001)", "cells_in_the_ending": 1, "outer_planes_before_relaxing": "Se, In at 1.3 Å", "on_the_relaxed_bare_face": "each element's outermost atom lies at a depth of 0.0 Å for Se and 1.3 Å for In", "hse06_gap_eV": 1.12, "r2scan_rvv10_gap_without_spin_orbit_coupling_eV": 0.8, "spin_orbit_coupling_included": true, "bare_ionisation_energy_eV": 5.68, "bare_electron_affinity_eV": 4.55}, "film": {"formula": "Al", "space_group": "Fm-3m", "lattice_lengths_A": [3.978, 3.978, 3.978], "face": "(110)", "cells_in_the_ending": 1, "outer_planes_before_relaxing": "Al, Al at 1.4 Å, Al at 2.8 Å", "note": "The lattice lengths are the unstrained crystal's, and the bare levels the strained film's.", "bare_work_function_eV": 4.22}, "fit": "5 cells of Al(110) on 4 of InSe(0001), with [001] along [1-210], in 56.0 Å² and 93 atoms; the film is strained by +1.1% and −0.9% in the plane and +0.1% along its normal", "values": {"electron_barrier_eV": -0.25, "hole_barrier_eV": 1.37, "work_of_separation_J_per_m2": 0.33, "shortest_distance_across_A": 2.88, "interface_dipole_eV": -0.09}, "standard_errors": {"electron_barrier_eV": 0.25, "hole_barrier_eV": 0.25, "interface_dipole_eV": 0.25}, "definitions": {"electron_barrier_eV": "The substrate's conduction edge less the Fermi level.", "hole_barrier_eV": "The Fermi level less the substrate's valence edge.", "work_of_separation_J_per_m2": "The energy to part the interface into two relaxed slabs, with the film still strained.", "shortest_distance_across_A": "The shortest distance between an atom of the substrate and one of the film.", "interface_dipole_eV": "How far joining raises the film's levels against the substrate's, from where a common vacuum level puts them.", "standard_errors": "Rough allowances for tied endings, a field in a slab, charge in r²SCAN's bands or a semimetal's gap on the k-mesh. They aren't statistical, and leave out the method's own error."}, "search": ["the learned potential PET-MAD, with D3's dispersion, relaxed 32 placings, and has a work of separation of 0.49 J/m² for this one", "InSe ends, before relaxing and in one cell of its face, in Se, In at 1.3 Å"], "other_endings": [], "bonding": "shortest distance across 2.88 Å (Al–Se, the film's atom first); contacts within 1.17 times their covalent radii and 0.7 Å of both atoms' shortest: none", "structure": {"cell_A": [[4.022, 0.0, 0.0], [0.0, 13.933, 0.0], [0.0, 0.0, 50.4]], "symbols": "Se In In Se Se In In Se Se In In Se Se In In Se Se In In Se Se In In Se Se In In Se Se In In Se Se In In Se Se In In Se Se In In Se Se In In Se Al Al Al Al Al Al Al Al Al Al Al Al Al Al Al Al Al Al Al Al Al Al Al Al Al Al Al Al Al Al Al Al Al Al Al Al Al Al Al Al Al Al Al Al Al", "substrate_atoms": 48, "positions_from_the_learned_potential_A": [[2.02, 3.49, 7.16], [0.0, 2.33, 8.43], [4.02, 2.32, 11.23], [4.02, 0.0, 12.5], [4.02, 2.32, 15.6], [2.01, 1.16, 16.87], [2.01, 1.16, 19.66], [4.02, 2.32, 20.93], [2.01, 1.16, 24.04], [4.02, 0.0, 25.3], [2.01, 3.44, 28.12], [2.03, 1.14, 29.48], [0.0, 6.97, 7.16], [2.02, 5.81, 8.43], [2.01, 5.81, 11.23], [2.01, 3.48, 12.5], [2.01, 5.81, 15.6], [0.0, 4.64, 16.87], [4.02, 4.64, 19.66], [2.01, 5.81, 20.93], [4.02, 4.64, 24.04], [2.01, 3.48, 25.3], [0.08, 6.98, 28.08], [4.01, 4.69, 29.45], [2.02, 10.46, 7.16], [0.0, 9.29, 8.43], [4.02, 9.29, 11.23], [4.02, 6.97, 12.5], [4.02, 9.29, 15.6], [2.01, 8.13, 16.87], [2.01, 8.13, 19.66], [4.02, 9.29, 20.93], [2.01, 8.13, 24.04], [4.02, 6.97, 25.28], [2.03, 10.38, 28.08], [2.11, 8.1, 29.48], [0.0, 0.01, 7.16], [2.02, 12.78, 8.43], [2.01, 12.77, 11.23], [2.01, 10.45, 12.5], [2.01, 12.77, 15.6], [0.0, 11.61, 16.87], [4.02, 11.61, 19.66], [2.01, 12.77, 20.93], [4.02, 11.61, 24.04], [2.01, 10.45, 25.28], [0.01, 0.01, 28.12], [0.01, 11.54, 29.43], [3.46, 13.71, 43.24], [1.45, 1.17, 41.93], [3.46, 13.72, 40.46], [1.45, 1.18, 39.09], [3.46, 13.72, 37.65], [1.46, 1.18, 36.27], [3.47, 13.69, 34.92], [1.46, 1.17, 33.5], [3.46, 13.74, 32.21], [3.46, 2.56, 43.24], [1.45, 3.96, 41.93], [3.46, 2.57, 40.46], [1.45, 3.97, 39.09], [3.46, 2.58, 37.65], [1.45, 3.99, 36.24], [3.47, 2.6, 34.91], [1.47, 3.96, 33.37], [3.47, 2.52, 32.19], [3.46, 5.35, 43.24], [1.45, 6.75, 41.93], [3.46, 5.36, 40.46], [1.45, 6.75, 39.09], [3.46, 5.36, 37.65], [1.45, 6.77, 36.22], [3.45, 5.38, 34.85], [1.43, 6.73, 33.32], [3.48, 5.3, 32.02], [3.46, 8.14, 43.24], [1.45, 9.53, 41.93], [3.46, 8.15, 40.46], [1.45, 9.54, 39.09], [3.46, 8.15, 37.65], [1.45, 9.53, 36.22], [3.47, 8.14, 34.82], [1.44, 9.54, 33.32], [3.41, 8.14, 32.01], [3.46, 10.92, 43.24], [1.45, 12.32, 41.93], [3.46, 10.93, 40.46], [1.45, 12.33, 39.09], [3.46, 10.94, 37.65], [1.45, 12.31, 36.24], [3.45, 10.91, 34.85], [1.47, 12.3, 33.38], [3.5, 10.97, 32.02]], "relaxed_positions_A": [[2.02, 3.49, 7.16], [0.0, 2.33, 8.43], [4.02, 2.32, 11.23], [4.02, 0.0, 12.5], [4.02, 2.32, 15.6], [2.01, 1.16, 16.87], [2.01, 1.16, 19.66], [4.02, 2.32, 20.93], [2.01, 1.16, 24.04], [4.02, 0.0, 25.29], [1.99, 3.48, 28.09], [1.99, 1.16, 29.39], [0.0, 6.97, 7.16], [2.02, 5.81, 8.43], [2.01, 5.81, 11.23], [2.01, 3.48, 12.5], [2.01, 5.81, 15.6], [0.0, 4.64, 16.87], [4.02, 4.64, 19.66], [2.01, 5.81, 20.93], [4.02, 4.64, 24.04], [2.01, 3.48, 25.3], [0.02, 7.0, 28.06], [4.0, 4.69, 29.39], [2.02, 10.46, 7.16], [0.0, 9.29, 8.43], [4.02, 9.29, 11.23], [4.02, 6.97, 12.5], [4.02, 9.29, 15.6], [2.01, 8.13, 16.87], [2.01, 8.13, 19.66], [4.02, 9.29, 20.93], [2.01, 8.13, 24.04], [4.02, 6.97, 25.28], [2.0, 10.42, 28.06], [2.04, 8.13, 29.4], [0.0, 0.01, 7.16], [2.02, 12.78, 8.43], [2.01, 12.77, 11.23], [2.01, 10.45, 12.5], [2.01, 12.77, 15.6], [0.0, 11.61, 16.87], [4.02, 11.61, 19.66], [2.01, 12.77, 20.93], [4.02, 11.61, 24.04], [2.01, 10.45, 25.29], [-0.01, 0.02, 28.08], [-0.01, 11.59, 29.37], [3.47, 13.7, 43.45], [1.46, 1.16, 42.14], [3.47, 13.71, 40.67], [1.46, 1.17, 39.3], [3.47, 13.71, 37.86], [1.46, 1.17, 36.4], [3.47, 13.7, 35.01], [1.46, 1.17, 33.55], [3.47, 13.73, 32.25], [3.47, 2.55, 43.45], [1.46, 3.95, 42.14], [3.47, 2.56, 40.67], [1.46, 3.96, 39.3], [3.47, 2.57, 37.86], [1.46, 3.97, 36.39], [3.47, 2.58, 35.01], [1.46, 3.97, 33.46], [3.47, 2.54, 32.25], [3.47, 5.34, 43.45], [1.46, 6.74, 42.14], [3.47, 5.35, 40.67], [1.46, 6.74, 39.3], [3.47, 5.35, 37.86], [1.46, 6.75, 36.37], [3.47, 5.36, 34.96], [1.46, 6.74, 33.44], [3.48, 5.34, 32.14], [3.47, 8.13, 43.45], [1.46, 9.52, 42.14], [3.47, 8.14, 40.67], [1.46, 9.53, 39.3], [3.47, 8.14, 37.86], [1.46, 9.53, 36.38], [3.47, 8.14, 34.96], [1.46, 9.54, 33.44], [3.45, 8.14, 32.14], [3.47, 10.91, 43.45], [1.46, 12.31, 42.14], [3.47, 10.92, 40.67], [1.46, 12.32, 39.3], [3.47, 10.93, 37.86], [1.46, 12.31, 36.39], [3.46, 10.92, 34.96], [1.46, 12.31, 33.47], [3.49, 10.94, 32.14]], "largest_force_eV_per_A": 0.023}, "notes_on_the_results": {"warnings": ["The Fermi level has reached r²SCAN's own conduction band, whose carriers hold it back, so the barriers are less sure. The edges are read just behind the relaxed atoms.", "A negative barrier's size isn't reliable, since the edges were corrected after the charge had settled, and the k-mesh misses the band's extremum. It means that there is little or no barrier, and that the other is about the gap."]}, "run_times": ["structure search with the learned potential PET-MAD and D3 (93 atoms): 121 s on 16 vCPUs (AMD EPYC).", "r²SCAN+rVV10 potentials and edges of a bulk crystal in our DFT code (4 atoms): 8 s on 16 vCPUs (Intel Xeon).", "HSE06 band edges of a bulk crystal in our DFT code (4 atoms): 13 s on 16 vCPUs (AMD EPYC).", "r²SCAN+rVV10 relaxation of a slab in our DFT code, 3 runs (45 to 93 atoms): 28 to 169 s each on 16 vCPUs (AMD EPYC).", "r²SCAN+rVV10 single point of a slab in our DFT code, 3 runs (45 to 93 atoms): 18 to 113 s each on 16 vCPUs (AMD EPYC)."]}